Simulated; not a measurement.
{"material": "Fm-3m HoS(100) on R3c BiFeO₃(11-20)", "family": "metals on semiconductors and insulators", "design": {"substrate": "BiFeO3", "film": "HoS", "fit": 1}, "method": "One abrupt interface between two stoichiometric slabs in vacuum, at 0 K, with the film strained to the substrate. Indices are on the axes of each space group's standard setting. Each crystal was relaxed beforehand in r²SCAN+rVV10 in VASP. The learned potential PET-MAD ranked its faces and endings, and with D3 chose the arrangement, and but for magnetic metals and some other magnets set the film's thinning and inner displacements and each slab's far face, which DFT holds as they are. r²SCAN+rVV10 in our DFT code (PAW, 480 eV, dipole correction) relaxed up to 6 Å on each side of the interface, and the same atoms of each slab alone, for up to three pairs of endings. The values are those of the pair with the highest work of separation less the cost of its two cuts, which is the potential's less what the bare slabs gain in DFT. Band edges are those of the unstrained bulk crystals in HSE06, plus any spin–orbit shift from r²SCAN in VASP, lined up by the atoms' potentials in each slab's middle, and followed to the interface along any field there.", "check_against_measurements": {"summary": "The barriers were compared with published measurements on 249 pairs, whatever face was measured and with a pair's two barriers related by its measured gap, and were 0.45 eV off for electrons and 0.53 for holes (root mean square), with the largest misses on wide gaps. Their differences between two substrates under one metal beat predicting none, though for electrons only narrowly without the gaps of over 5 eV, but those between two metals on one substrate didn't: they were 0.44 eV off against 0.38, though 70% of those measured at 0.2 eV or more had the right sign. The works were compared with those of 62 pairs, mostly from liquid drops on ceramics or glass and then raised by 28% (the median by which the solid metals' calculated surface energies exceed their liquids' measured surface tensions), and were 0.76 J/m² too high on average, most of all on nitrides, SiC and diamond, and their differences were worse than predicting none (1.04 against 0.54 J/m²). The dipole is unchecked. Where two metals' barriers were calculated to differ by 0.65 eV or more, the measured difference was typically a third of that, so a ranking of metals is the calculation's, and may not hold in real contacts. The 25 electron barriers that were calculated at 0.6 eV or less, with 1.5 eV or more for holes, were 0.5 eV too low on average. About a fifth of the library was added after this comparison: most of its magnets, ordered alloys and semimetals, every crystal of over 24 atoms, and those with Pr, Nd or a noble gas. Eleven electron barriers with those metals, seven of them Cr's, were then 0.77 eV off, or 0.43 without Cr on BN, which was 2.2 eV too low. Three more were stopped unfinished.", "properties": {"electron barrier": {"bar": "missed, with an error in a change of substrate of 0.63 eV, against a bar of 0.40 and 1.31 for predicting no change", "least_change_taken_as_resolved": "0.65 eV"}, "hole barrier": {"bar": "missed, with an error in a change of substrate of 0.80 eV, against a bar of 0.40 and 1.71 for predicting no change", "least_change_taken_as_resolved": "0.8 eV"}}, "failed": {"a barrier's change between two metals on one substrate": "an error of 0.44 eV, against a bar of 0.40 and 0.38 for predicting no change", "work of separation": "an error in a change of 1.04 J/m², against a bar of 0.45 and 0.54 for predicting no change"}}, "warnings": ["HSE06 can miss a magnet's gap by over 1 eV. It makes those of iron(III)'s and chromium(III)'s oxides too wide, and those of manganese(II)'s compounds too narrow.", "The 4f electrons of Ho are held in the core, as for a trivalent atom, by pslibrary's PAW files with an added f projector that was set by agreement with VASP.", "Nothing tests how far the two crystals would react in time, or whether this interface could be grown. Other faces, endings or oxygen contents can give very different values."], "caution": "Some of these results are doubtful; see the notes after them.", "substrate": {"formula": "BiFeO3", "space_group": "R3c", "lattice_lengths_A": [5.558, 5.558, 13.717], "face": "(11-20)", "cells_in_the_ending": 1, "outer_planes_before_relaxing": "O, O at 0.4 Å, O at 1.3 Å, Bi₂Fe₂ at 1.7 Å (the cut goes through a plane of O₂, and leaves it partly filled, with O)", "on_the_relaxed_bare_face": "each element's outermost atom lies at a depth of 0.0 Å for O, 0.3 Å for Bi and 1.2 Å for Fe", "space_group_note": "The group is that without the spins. The cell was relaxed in a magnetic order of lower symmetry.", "hse06_gap_eV": 3.38, "r2scan_rvv10_gap_without_spin_orbit_coupling_eV": 1.89, "spin_orbit_coupling_included": false, "bare_ionisation_energy_eV": 6.8, "bare_electron_affinity_eV": 3.42}, "film": {"formula": "HoS", "space_group": "Fm-3m", "lattice_lengths_A": [5.457, 5.457, 5.457], "face": "(100)", "cells_in_the_ending": 1, "outer_planes_before_relaxing": "HoS, HoS at 2.7 Å", "on_the_relaxed_bare_face": "each element's outermost atom lies at a depth of 0.0 Å for S and 0.4 Å for Ho", "note": "The lattice lengths are the unstrained crystal's, and the bare levels the strained film's.", "bare_work_function_eV": 2.46}, "fit": "6 cells of HoS(100) on 2 of BiFeO₃(11-20), with [011] along [2-201], in 88.0 Å² and 200 atoms; the film is strained by +2.1% and −3.5% in the plane and +0.4% along its normal", "values": {"electron_barrier_eV": 0.74, "hole_barrier_eV": 2.64, "work_of_separation_J_per_m2": 2.99, "shortest_distance_across_A": 2.08, "interface_dipole_eV": -1.71}, "standard_errors": {}, "definitions": {"electron_barrier_eV": "The substrate's conduction edge less the Fermi level.", "hole_barrier_eV": "The Fermi level less the substrate's valence edge.", "work_of_separation_J_per_m2": "The energy to part the interface into two relaxed slabs, with the film still strained.", "shortest_distance_across_A": "The shortest distance between an atom of the substrate and one of the film.", "interface_dipole_eV": "How far joining raises the film's levels against the substrate's, from where a common vacuum level puts them."}, "search": ["the learned potential PET-MAD, with D3's dispersion, relaxed 30 placings of 3 pairs of endings, and has a work of separation of 2.64 J/m² for this one", "BiFeO₃ ends, before relaxing and in one cell of its face, in O, O at 0.4 Å, O at 1.3 Å, Bi₂Fe₂ at 1.7 Å (the cut goes through a plane of O₂, and leaves it partly filled, with O)", "HoS ends, before relaxing and in one cell of its face, in HoS, HoS at 2.7 Å", "the potential has no spin, and was given Ga in place of Fe and Y in place of Ho"], "other_endings": ["in the same DFT with BiFeO₃ ending in O₂, O at 0.9 Å, Bi₂Fe₂ at 1.3 Å, O at 1.7 Å (the cut goes through a plane of O₃, and leaves it partly filled, with O₂), which ranks 0.51 J/m² behind: electron barrier 0.98 eV, hole barrier 2.40 eV, dipole −2.34 eV and work of separation 2.51 J/m², with a bare ionisation energy of 7.19 eV for BiFeO₃ and Ho–O nearest across (its joined cell's furthest atom, of O, moved 2.15 Å; less sure, for a rearranged joined cell and the start of a reaction or of mixing)", "in the same DFT with BiFeO₃ ending in O, O at 0.4 Å, O at 1.1 Å, Bi₂Fe₂ at 1.5 Å (the cut goes through a plane of O₃, and leaves it partly filled, with O), which ranks 0.95 J/m² behind: electron barrier 0.73 eV, hole barrier 2.65 eV, dipole −2.21 eV and work of separation 2.13 J/m², with a bare ionisation energy of 7.32 eV for BiFeO₃ and Ho–O nearest across (its joined cell's furthest atom, of O, moved 2.34 Å; less sure, for a rearranged joined cell, the start of a reaction or of mixing and an unsettled relaxation)"], "bonding": "shortest distance across 2.08 Å (Ho–O, the film's atom first); contacts within 1.17 times their covalent radii and 0.7 Å of both atoms' shortest: Ho–O 14.8 per nm² at 2.08–2.68 Å, Ho–Bi 1.1 per nm² at 3.12 Å", "magnetism": ["bulk BiFeO₃ is antiferromagnetic, with 4.0 µB on Fe, which came lowest from 6 collinear starts in VASP's r²SCAN before it was relaxed, by 89 meV for each magnetic atom; longer and non-collinear orders weren't tried, and the real crystal's may differ", "in our DFT code's spheres, which differ from VASP's, its magnetic atoms nearest the interface have 3.2 to 3.5 µB on Fe, against 3.5 to 3.6 µB on Fe at the bare face; inside the slab they have 3.7 to 3.8 µB on Fe", "BiFeO₃'s cells are counted as magnetic ones, and its slab's moments needn't cancel", "BiFeO₃'s edges leave out spin–orbit coupling", "with spins started as in the bulk, the joined cell has −0.9 µB, and its parts 0.0"], "moments_of_the_structures_atoms_bohr_magnetons": [0.14, -0.21, -0.02, 0.0, -0.0, 3.59, -3.47, 0.12, 0.01, 0.09, -0.07, -0.07, -0.06, 0.0, 0.0, 3.72, -3.72, 0.06, 0.08, 0.06, -0.1, -0.07, -0.06, 0.0, 0.0, 3.72, -3.74, 0.06, 0.06, 0.07, -0.06, -0.06, -0.06, -0.0, 0.0, 3.74, -3.74, 0.07, 0.07, 0.06, -0.07, -0.06, -0.07, 0.0, 0.0, 3.74, -3.74, 0.07, 0.06, 0.11, -0.04, -0.07, -0.03, 0.0, 0.0, 3.71, -3.67, 0.06, 0.03, 0.11, -0.08, -0.08, -0.02, 0.03, 0.01, 3.26, -3.37, 0.07, 0.07, -0.16, 0.14, -0.21, -0.02, 0.0, -0.0, 3.59, -3.47, 0.12, 0.01, 0.09, -0.07, -0.07, -0.06, 0.0, 0.0, 3.72, -3.72, 0.06, 0.08, 0.06, -0.1, -0.07, -0.06, 0.0, 0.0, 3.72, -3.74, 0.06, 0.07, 0.06, -0.07, -0.06, -0.06, -0.0, 0.0, 3.74, -3.74, 0.06, 0.07, 0.06, -0.07, -0.06, -0.07, -0.0, 0.0, 3.72, -3.75, 0.07, 0.06, 0.03, -0.13, -0.07, -0.07, -0.0, 0.0, 3.66, -3.58, 0.01, 0.06, -0.02, -0.03, -0.09, -0.12, -0.0, -0.0, 3.19, -3.54, -0.0, -0.0, -0.13, 0.0, -0.0, 0.0, 0.0, 0.0, 0.0, 0.0, 0.0, -0.0, 0.0, 0.0, -0.0, 0.0, 0.0, 0.0, 0.0, 0.0, -0.0, -0.0, 0.0, 0.0, -0.0, 0.0, 0.0, 0.0, 0.0, -0.0, 0.0, -0.0, -0.0, 0.0, -0.0, 0.0, 0.0, 0.0, 0.0, 0.0, 0.0, -0.0, 0.0, 0.0, -0.0, 0.0, 0.0, 0.0, 0.0, 0.0, 0.0, 0.0, 0.0, 0.0, -0.0, 0.0, 0.0, 0.0, 0.0, 0.0, 0.0, -0.01, 0.0], "structure": {"cell_A": [[0.056, 7.88, 0.0], [-11.172, 0.0, 0.0], [0.0, 0.0, 48.0]], "symbols": "O O O Bi Bi Fe Fe O O O O O O Bi Bi Fe Fe O O O O O O Bi Bi Fe Fe O O O O O O Bi Bi Fe Fe O O O O O O Bi Bi Fe Fe O O O O O O Bi Bi Fe Fe O O O O O O Bi Bi Fe Fe O O O O O O Bi Bi Fe Fe O O O O O O Bi Bi Fe Fe O O O O O O Bi Bi Fe Fe O O O O O O Bi Bi Fe Fe O O O O O O Bi Bi Fe Fe O O O O O O Bi Bi Fe Fe O O O O O O Bi Bi Fe Fe O O O Ho S Ho S Ho S Ho S Ho S Ho S Ho S Ho S Ho S Ho S Ho S Ho S Ho S Ho S Ho S Ho S Ho S Ho S Ho S Ho S Ho S Ho S Ho S Ho S Ho S Ho S Ho S Ho S Ho S Ho S", "substrate_atoms": 140, "positions_from_the_learned_potential_A": [[-1.52, 2.03, 7.49], [-0.67, 6.39, 7.32], [-4.9, 3.94, 7.96], [-2.69, 3.82, 8.44], [-1.93, 0.0, 8.2], [-5.54, 2.31, 8.63], [-5.22, 5.73, 8.64], [-5.54, 0.49, 8.98], [-3.58, 5.81, 9.57], [-1.16, 2.89, 9.97], [-3.78, 2.57, 9.85], [-0.76, 5.99, 10.18], [-2.21, 0.29, 10.86], [-5.6, 0.07, 11.3], [-5.61, 4.09, 11.44], [-2.54, 6.15, 11.19], [-2.52, 2.18, 11.26], [-2.23, 4.31, 11.76], [-0.72, 2.12, 12.44], [-3.83, 6.57, 12.56], [-1.04, 6.59, 12.79], [-3.48, 2.11, 12.93], [-4.98, 4.24, 13.67], [-2.73, 3.97, 14.06], [-2.75, 0.03, 14.06], [-5.25, 2.19, 14.06], [-5.22, 6.13, 14.06], [-5.0, 0.3, 14.44], [-3.45, 6.05, 15.18], [-1.07, 2.65, 15.33], [-3.86, 2.65, 15.57], [-0.66, 6.05, 15.71], [-2.21, 0.3, 16.45], [-5.55, 0.03, 16.84], [-5.52, 3.97, 16.84], [-2.43, 6.13, 16.84], [-2.46, 2.19, 16.84], [-2.18, 4.24, 17.22], [-0.68, 2.11, 17.96], [-3.83, 6.59, 18.11], [-1.04, 6.59, 18.35], [-3.48, 2.11, 18.49], [-4.98, 4.24, 19.23], [-2.73, 3.97, 19.62], [-2.75, 0.03, 19.62], [-5.25, 2.19, 19.62], [-5.22, 6.13, 19.62], [-5.0, 0.3, 20.0], [-3.45, 6.05, 20.74], [-0.99, 2.6, 20.89], [-3.87, 2.66, 21.08], [-0.68, 6.03, 21.23], [-2.29, 0.35, 22.0], [-5.46, 7.87, 22.38], [-5.38, 4.03, 22.35], [-2.47, 6.13, 22.41], [-2.69, 2.23, 22.6], [-2.25, 4.21, 22.58], [-1.03, 2.05, 23.6], [-3.96, 6.5, 23.44], [-1.09, 6.61, 23.8], [-4.21, 2.1, 23.7], [-5.78, 4.23, 24.87], [-2.85, 4.35, 26.39], [-3.4, 7.11, 25.56], [-4.97, 2.54, 25.35], [-5.76, 6.05, 25.4], [-5.0, 1.65, 26.99], [-0.25, 2.1, 26.75], [-10.69, 6.45, 26.63], [-7.11, 2.03, 7.49], [-6.26, 6.39, 7.32], [-10.49, 3.94, 7.96], [-8.27, 3.82, 8.44], [-7.51, 0.0, 8.2], [-11.13, 2.31, 8.63], [-10.81, 5.73, 8.64], [-11.12, 0.49, 8.98], [-9.17, 5.81, 9.57], [-6.75, 2.89, 9.97], [-9.37, 2.57, 9.85], [-6.35, 5.99, 10.18], [-7.79, 0.29, 10.86], [-0.01, 0.07, 11.3], [-0.02, 4.09, 11.44], [-8.12, 6.15, 11.19], [-8.11, 2.18, 11.26], [-7.82, 4.31, 11.76], [-6.3, 2.12, 12.44], [-9.41, 6.57, 12.56], [-6.62, 6.59, 12.79], [-9.06, 2.11, 12.93], [-10.56, 4.24, 13.67], [-8.31, 3.97, 14.06], [-8.34, 0.03, 14.06], [-10.84, 2.19, 14.06], [-10.81, 6.13, 14.06], [-10.59, 0.3, 14.44], [-9.03, 6.05, 15.18], [-6.65, 2.65, 15.33], [-9.44, 2.65, 15.57], [-6.24, 6.05, 15.71], [-7.8, 0.3, 16.45], [-11.13, 0.03, 16.84], [-11.11, 3.97, 16.84], [-8.02, 6.13, 16.84], [-8.05, 2.19, 16.84], [-7.77, 4.24, 17.22], [-6.27, 2.11, 17.96], [-9.42, 6.59, 18.11], [-6.62, 6.59, 18.35], [-9.06, 2.11, 18.49], [-10.56, 4.24, 19.23], [-8.31, 3.97, 19.62], [-8.34, 0.03, 19.62], [-10.84, 2.19, 19.62], [-10.81, 6.13, 19.62], [-10.59, 0.3, 20.0], [-9.03, 6.05, 20.74], [-6.56, 2.57, 21.07], [-9.5, 2.68, 21.06], [-6.26, 6.04, 21.27], [-7.93, 0.4, 22.24], [-0.13, 0.15, 22.35], [-0.13, 4.03, 22.22], [-8.08, 6.03, 22.42], [-8.19, 2.23, 22.28], [-7.74, 4.07, 22.8], [-6.78, 1.87, 24.75], [-9.53, 6.34, 23.64], [-6.72, 6.58, 23.81], [-9.45, 1.99, 24.05], [-10.67, 4.19, 25.31], [-7.93, 3.68, 25.18], [-8.26, 0.18, 24.96], [-11.07, 2.42, 24.97], [-10.9, 5.96, 24.84], [-8.72, 1.23, 26.89], [-7.09, 3.65, 27.22], [-7.2, 6.39, 26.55], [-7.09, 5.6, 40.36], [-5.21, 7.57, 40.68], [-5.21, 7.57, 37.8], [-7.09, 5.6, 37.72], [-7.09, 5.6, 35.0], [-5.21, 7.57, 35.0], [-5.23, 7.57, 32.15], [-7.09, 5.58, 32.22], [-7.16, 5.41, 28.45], [-5.18, 7.5, 29.39], [-3.36, 5.6, 40.36], [-1.49, 7.57, 40.68], [-1.48, 7.57, 37.8], [-3.36, 5.6, 37.72], [-3.36, 5.6, 35.0], [-1.49, 7.57, 35.0], [-1.47, 7.6, 32.07], [-3.35, 5.62, 32.17], [-3.28, 5.52, 29.25], [-1.6, 7.66, 29.31], [-10.81, 5.6, 40.36], [-8.93, 7.57, 40.68], [-8.93, 7.57, 37.8], [-10.81, 5.6, 37.72], [-10.81, 5.6, 35.0], [-8.93, 7.57, 35.0], [-8.93, 7.56, 32.17], [-10.82, 5.61, 32.23], [-11.13, 4.27, 27.51], [-8.65, 7.52, 29.56], [-7.11, 1.66, 40.36], [-5.24, 3.63, 40.68], [-5.24, 3.63, 37.8], [-7.11, 1.66, 37.72], [-7.11, 1.66, 35.0], [-5.24, 3.63, 35.0], [-5.23, 3.62, 32.3], [-7.12, 1.68, 32.23], [-7.07, 1.73, 28.15], [-5.25, 3.6, 29.63], [-3.39, 1.66, 40.36], [-1.51, 3.63, 40.68], [-1.51, 3.63, 37.8], [-3.39, 1.66, 37.72], [-3.39, 1.66, 35.0], [-1.51, 3.63, 35.0], [-1.51, 3.61, 32.26], [-3.4, 1.64, 32.22], [-3.49, 1.81, 28.51], [-1.55, 3.49, 29.64], [-10.84, 1.66, 40.36], [-8.96, 3.63, 40.68], [-8.96, 3.63, 37.8], [-10.84, 1.66, 37.72], [-10.84, 1.66, 35.0], [-8.96, 3.63, 35.0], [-8.99, 3.64, 32.01], [-10.82, 1.65, 32.23], [-10.52, 0.4, 27.76], [-9.13, 3.64, 29.38]], "relaxed_positions_A": [[-1.52, 2.03, 7.49], [-0.67, 6.39, 7.32], [-4.9, 3.94, 7.96], [-2.69, 3.82, 8.44], [-1.93, 0.0, 8.2], [-5.54, 2.31, 8.63], [-5.22, 5.73, 8.64], [-5.54, 0.49, 8.98], [-3.58, 5.81, 9.57], [-1.16, 2.89, 9.97], [-3.78, 2.57, 9.85], [-0.76, 5.99, 10.18], [-2.21, 0.29, 10.86], [-5.6, 0.07, 11.3], [-5.61, 4.09, 11.44], [-2.54, 6.15, 11.19], [-2.52, 2.18, 11.26], [-2.23, 4.31, 11.76], [-0.72, 2.12, 12.44], [-3.83, 6.57, 12.56], [-1.04, 6.59, 12.79], [-3.48, 2.11, 12.93], [-4.98, 4.24, 13.67], [-2.73, 3.97, 14.06], [-2.75, 0.03, 14.06], [-5.25, 2.19, 14.06], [-5.22, 6.13, 14.06], [-5.0, 0.3, 14.44], [-3.45, 6.05, 15.18], [-1.07, 2.65, 15.33], [-3.86, 2.65, 15.57], [-0.66, 6.05, 15.71], [-2.21, 0.3, 16.45], [-5.55, 0.03, 16.84], [-5.52, 3.97, 16.84], [-2.43, 6.13, 16.84], [-2.46, 2.19, 16.84], [-2.18, 4.24, 17.22], [-0.68, 2.11, 17.96], [-3.83, 6.59, 18.11], [-1.04, 6.59, 18.35], [-3.48, 2.11, 18.49], [-4.98, 4.24, 19.23], [-2.73, 3.97, 19.62], [-2.75, 0.03, 19.62], [-5.25, 2.19, 19.62], [-5.22, 6.13, 19.62], [-5.0, 0.3, 20.0], [-3.45, 6.05, 20.74], [-1.02, 2.67, 20.9], [-3.82, 2.67, 21.04], [-0.66, 5.98, 21.29], [-2.26, 0.32, 21.95], [-5.52, 7.91, 22.37], [-5.41, 4.05, 22.41], [-2.49, 6.12, 22.42], [-2.65, 2.24, 22.56], [-2.25, 4.24, 22.71], [-0.94, 2.0, 23.59], [-3.99, 6.57, 23.52], [-1.12, 6.7, 23.93], [-4.17, 2.17, 23.66], [-5.72, 4.19, 24.71], [-3.14, 4.91, 26.54], [-3.17, 7.54, 25.38], [-4.8, 2.46, 25.39], [-5.58, 6.07, 25.37], [-4.68, 1.88, 27.22], [-0.43, 2.26, 26.98], [-10.64, 6.53, 26.8], [-7.11, 2.03, 7.49], [-6.26, 6.39, 7.32], [-10.49, 3.94, 7.96], [-8.27, 3.82, 8.44], [-7.51, 0.0, 8.2], [-11.13, 2.31, 8.63], [-10.81, 5.73, 8.64], [-11.12, 0.49, 8.98], [-9.17, 5.81, 9.57], [-6.75, 2.89, 9.97], [-9.37, 2.57, 9.85], [-6.35, 5.99, 10.18], [-7.79, 0.29, 10.86], [-0.01, 0.07, 11.3], [-0.02, 4.09, 11.44], [-8.12, 6.15, 11.19], [-8.11, 2.18, 11.26], [-7.82, 4.31, 11.76], [-6.3, 2.12, 12.44], [-9.41, 6.57, 12.56], [-6.62, 6.59, 12.79], [-9.06, 2.11, 12.93], [-10.56, 4.24, 13.67], [-8.31, 3.97, 14.06], [-8.34, 0.03, 14.06], [-10.84, 2.19, 14.06], [-10.81, 6.13, 14.06], [-10.59, 0.3, 14.44], [-9.03, 6.05, 15.18], [-6.65, 2.65, 15.33], [-9.44, 2.65, 15.57], [-6.24, 6.05, 15.71], [-7.8, 0.3, 16.45], [-11.13, 0.03, 16.84], [-11.11, 3.97, 16.84], [-8.02, 6.13, 16.84], [-8.05, 2.19, 16.84], [-7.77, 4.24, 17.22], [-6.27, 2.11, 17.96], [-9.42, 6.59, 18.11], [-6.62, 6.59, 18.35], [-9.06, 2.11, 18.49], [-10.56, 4.24, 19.23], [-8.31, 3.97, 19.62], [-8.34, 0.03, 19.62], [-10.84, 2.19, 19.62], [-10.81, 6.13, 19.62], [-10.59, 0.3, 20.0], [-9.03, 6.05, 20.74], [-6.55, 2.54, 21.1], [-9.48, 2.7, 21.07], [-6.24, 6.09, 21.32], [-7.93, 0.34, 22.08], [-0.13, 0.14, 22.41], [-0.12, 4.0, 22.35], [-8.11, 6.13, 22.47], [-8.22, 2.22, 22.34], [-7.69, 4.15, 22.79], [-6.75, 1.83, 25.25], [-9.54, 6.31, 23.68], [-6.7, 6.75, 23.91], [-9.25, 2.09, 24.0], [-10.64, 4.23, 25.42], [-7.86, 3.76, 25.14], [-8.23, 0.23, 25.19], [-11.03, 2.29, 25.09], [-10.85, 6.02, 24.98], [-8.78, 1.46, 26.97], [-6.98, 3.94, 27.2], [-6.8, 6.84, 26.66], [-7.07, 5.82, 40.4], [-5.19, 7.79, 40.72], [-5.19, 7.78, 37.84], [-7.07, 5.81, 37.76], [-7.07, 5.81, 35.04], [-5.19, 7.78, 35.04], [-5.18, 7.78, 32.26], [-7.09, 5.79, 32.32], [-7.02, 5.66, 28.43], [-5.18, 7.74, 29.58], [-3.34, 5.82, 40.4], [-1.47, 7.79, 40.72], [-1.47, 7.78, 37.84], [-3.34, 5.81, 37.76], [-3.34, 5.81, 35.04], [-1.47, 7.78, 35.04], [-1.48, 7.79, 32.22], [-3.33, 5.83, 32.28], [-3.28, 5.8, 29.52], [-1.51, 7.83, 29.52], [-10.79, 5.82, 40.4], [-8.92, 7.79, 40.72], [-8.92, 7.78, 37.84], [-10.79, 5.81, 37.76], [-10.79, 5.81, 35.04], [-8.92, 7.78, 35.04], [-8.91, 7.78, 32.08], [-10.78, 5.81, 32.31], [-11.15, 4.34, 27.53], [-8.58, 7.73, 29.56], [-7.1, 1.88, 40.4], [-5.22, 3.85, 40.72], [-5.22, 3.84, 37.84], [-7.1, 1.87, 37.76], [-7.1, 1.87, 35.04], [-5.22, 3.84, 35.04], [-5.19, 3.85, 32.33], [-7.11, 1.89, 32.32], [-6.91, 1.94, 27.93], [-5.26, 3.85, 29.7], [-3.37, 1.88, 40.4], [-1.5, 3.85, 40.72], [-1.5, 3.84, 37.84], [-3.37, 1.87, 37.76], [-3.37, 1.87, 35.04], [-1.5, 3.84, 35.04], [-1.51, 3.84, 32.29], [-3.38, 1.87, 32.26], [-3.48, 1.9, 28.91], [-1.58, 3.75, 29.68], [-10.82, 1.88, 40.4], [-8.94, 3.85, 40.72], [-8.94, 3.84, 37.84], [-10.82, 1.87, 37.76], [-10.82, 1.87, 35.04], [-8.94, 3.84, 35.04], [-8.97, 3.84, 31.89], [-10.8, 1.88, 32.31], [-10.58, 0.56, 27.81], [-9.07, 3.89, 29.33]], "largest_force_eV_per_A": 0.357}, "notes_on_the_results": {"known_limit": "Against measurements of liquid metals on crystals with a gap, this method's works of separation did worse than predicting no change. They are those of ideal, clean faces, and can be many times the measured ones, above all on diamond, SiC and nitrides. Where our DFT code holds a lanthanide's 4f shell in the core, it uses pslibrary's PAW files with an added f projector. That projector was set by agreement with VASP, so a repeat in VASP isn't wholly independent. Our DFT code often warns that a k-mesh, which is shifted off Γ, lacks the crystal's symmetry. For 107 bulk crystals with that warning, the HSE06 gaps were within 0.1 eV of VASP's. Its effect on the slabs is untested. ", "warnings": ["BiFeO₃'s bare levels, and so the dipole, are those of its partly filled plane, and may be far from a real surface's. So may the line-up, where the crystals hardly bond.", "The joined cell has rearranged, moving an atom of O in BiFeO₃ by 2.6 Å and an atom of Ho in HoS by 2.5 Å, and another search could end elsewhere.", "The crystals have begun to react or mix, and the values include that. These atoms have lost at least half of their shortest bonds to their own crystal, and are bonded to the other: 1 Bi of BiFeO₃ (from O to Ho), 3 O of BiFeO₃ (from Fe to Ho) and 2 Ho of HoS (from S to O).", "Alone, the slab of BiFeO₃ has rearranged, moving an atom of O by 2.9 Å. Its bare levels are that slab's, and the work is measured against it.", "Relaxation hadn't settled in the joined cell (0.36 eV/Å)."]}, "run_times": ["structure search with the learned potential PET-MAD and D3 (200 atoms): 710 s on 16 vCPUs (Intel Xeon).", "r²SCAN+rVV10 potentials and edges of a bulk crystal in our DFT code (10 atoms): 40 s on 16 vCPUs (AMD EPYC).", "HSE06 band edges of a bulk crystal in our DFT code (10 atoms): 28 s on 16 vCPUs (AMD EPYC).", "r²SCAN+rVV10 relaxation of a slab in our DFT code, 12 runs (60 to 200 atoms): 82 to 4,499 s each on 16 vCPUs (AMD EPYC, Intel Xeon).", "r²SCAN+rVV10 single point of a slab in our DFT code, 3 runs (200 atoms): 415 to 619 s each on 60 vCPUs (AMD EPYC, Intel Xeon).", "r²SCAN+rVV10 single point of a slab in our DFT code, 4 runs (60 to 140 atoms): 41 to 407 s each on 16 vCPUs (AMD EPYC, Intel Xeon)."]}